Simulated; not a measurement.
{"subject": "Segregation of F to the Σ5 (001) twist boundary of Rh (fcc)", "series": ["Guests at the Σ5 (001) twist boundary of Rh (fcc), in which the guest changes", "F at the grain boundaries of Rh (fcc), in which the boundary changes", "F at the Σ5 (001) twist boundary of fcc metals, in which the host changes"], "method": "Plane-wave PAW r²SCAN, at a cutoff of 570 eV, with no spin–orbit coupling, zero-point energy or entropy. The periodic cell has 150 sites and one guest for every 0.72 nm² of the boundary, 8.5 Å from its images. Its size is fixed, and its second boundary, whose atoms are held, is 13.6 Å away. The learned potential PET-MAD proposed forms at the boundary from 88 starts. r²SCAN relaxed 13 of those forms, mostly the likeliest to be lowest. The perfect crystal, in a cell of 108 sites, was searched likewise. The starts had the guest both on sites and in holes, and an atom that it replaces goes to the perfect crystal. The boundary has more symmetry than the whole cell, so some of the forms that were relaxed may be near copies. Only the lowest of any that match is listed. A guest beside a vacancy wasn't tried, and a large one may lie lower there. Relaxations ran to 0.015 eV/Å, looser than the program's default, on 5 k-points with a Gaussian smearing of 0.25 eV. Each energy is a single point on 27 k-points, at a smearing of 0.15 eV, with a search for lower electronic states, extrapolated to no smearing. In those the program solves a few k-points and interpolates to the rest, which isn't its default, and the search's trials take a coarser mesh. The other cells' meshes are about as dense. The other methods are such single points on r²SCAN's lowest structures, scaled to their own volume of Rh: PBEsol (510 eV, lengths × 0.9943) and RPBE (510 eV, lengths × 1.0142). Neighbours are an element's atoms up to 1.25 times as far as its nearest. A segregation energy is a form's energy less that of the guest's lowest form in the perfect crystal, so a negative one means that the boundary binds it. Whether the guest would dissolve or precipitate isn't tested.", "known_errors": "In our tests on 14 cases in metals, twice the area moved the lowest segregation energy by 0.04 eV on average (6% of the mean size, and at most 0.20 eV), and the change in the work of separation by 0.05 eV on average (5% of the mean size, and at most 0.39 eV). Harder searches on other potentials found a form over 0.05 eV lower, in the bulk or at the boundary, in none of 40 random cases, and on the faces in 1 of 40.", "lab_check": "This sort missed its lab check, of segregation energies in metals. Differences between guests' enthalpies in one metal were off by 0.43 eV, or 139% of their measured size. The median of three of our higher-energy boundaries stood for a polycrystal. Ours is the lowest site's energy at 0 K, while a measurement is made hot, and averages over many sites.", "clean_boundary": {"method": "r²SCAN", "crystal": "fcc", "sigma": 5, "disorientation_deg": 36.87, "energy_J_m2": 1.203, "excess_volume_A": 0.25, "work_of_separation_J_m2": 4.09, "roomiest_hole_radius_A": 2.0, "roomiest_hole_radius_in_the_bulk_A": 1.9, "repeat_in_coincidence_cells": 1, "found_by": "A search of 1,241 trials on interatomic potentials, ranked by the learned PET-MAD, varied the grains' slide, the boundary's number of atoms and its repeat, at the crystal's composition. r²SCAN relaxed the lowest candidates, and this is the lowest of those that ended soundly, or the simplest that ties with it. Another form lies within 3% of its energy."}, "in_the_perfect_crystal": [{"form": "in place of Rh", "r²SCAN": {"site_without_the_guest": {"neighbours": "12 Rh at a mean 2.69 Å", "Voronoi_volume_A3": 13.7}, "guest_off_that_site_A": 0.56, "guest_to_neighbours_A": {"Rh": [2.29, 2.31, 2.31, 2.75, 2.75, 2.76, 2.76, 2.77, 2.77]}, "guest_Voronoi_volume_A3": 13.7, "largest_move_of_the_host_A": 0.06, "guest_Bader_charge_e": -0.68}}, {"form": "interstitial", "r²SCAN": {"nearest_site_of_the_clean_cell_A": 1.64, "guest_to_neighbours_A": {"Rh": [1.99, 1.99, 1.99, 1.99]}, "guest_Voronoi_volume_A3": 11.0, "largest_move_of_the_host_A": 0.34, "guest_Bader_charge_e": -0.65, "above_the_lowest_eV": 1.42}}], "at_the_boundary": [{"form": "in place of Rh, 0.5 Å from the plane", "r²SCAN": {"site_without_the_guest": {"neighbours": "10 Rh at a mean 2.66 Å", "Voronoi_volume_A3": 14.5}, "guest_off_that_site_A": 0.79, "guest_to_neighbours_A": {"Rh": [2.07, 2.19, 2.37]}, "guest_Voronoi_volume_A3": 14.8, "largest_move_of_the_host_A": 0.2, "guest_Bader_charge_e": -0.68, "segregation_energy_eV": -1.37}}, {"form": "in place of Rh, 0.2 Å from the plane (the roomiest site)", "r²SCAN": {"site_without_the_guest": {"neighbours": "12 Rh at a mean 2.77 Å", "Voronoi_volume_A3": 15.3}, "guest_off_that_site_A": 0.67, "guest_to_neighbours_A": {"Rh": [2.28, 2.3, 2.49, 2.52, 2.76, 2.8]}, "guest_Voronoi_volume_A3": 15.4, "largest_move_of_the_host_A": 0.07, "guest_Bader_charge_e": -0.7, "segregation_energy_eV": -0.91}}, {"form": "in place of Rh, 3.0 Å from the plane (the tightest site)", "r²SCAN": {"site_without_the_guest": {"neighbours": "12 Rh at a mean 2.67 Å", "Voronoi_volume_A3": 13.5}, "guest_off_that_site_A": 0.48, "guest_to_neighbours_A": {"Rh": [2.28, 2.32, 2.55, 2.57, 2.61, 2.75, 2.76, 2.78, 2.8]}, "guest_Voronoi_volume_A3": 13.3, "largest_move_of_the_host_A": 0.09, "guest_Bader_charge_e": -0.69, "segregation_energy_eV": -0.36}}], "lowest_form": {"segregation_energy_eV": {"r²SCAN": -1.37, "PBEsol": -1.35, "RPBE": -1.26}, "agreement": "The methods agree on the sign. In r²SCAN, PBEsol and RPBE the boundary binds the guest. They span 0.11 eV, or 8% of the largest."}, "cohesion": {"method": "The cell is parted at the weakest cut that was found for the clean boundary (others may be as weak) by 13 Å of vacuum, with a dipole correction, and relaxed. The change in the work of separation is the guest's energy on the faces less that in its lowest form at the boundary (Rice and Wang's measure), so a positive one strengthens it and a negative one embrittles it. This is ideal brittle parting, with no plasticity, and it matters only as far as the guest gathers there. r²SCAN relaxed 4 of the potential's forms on the faces.", "lab_check": "This sort passed its lab check, of the sign of a guest's effect on cohesion in metals. Most of those measurements are loose, and the size of the change is unchecked.", "with_the_guest_in_its_lowest_form_on_or_just_under_either_face": {"form": "added, 1.6 Å beyond the outermost plane of a face", "r²SCAN": {"guest_to_neighbours_A": {"Rh": [2.09, 2.09]}, "largest_move_of_the_host_A": 0.11, "guest_Bader_charge_e": -0.64, "change_in_work_function_eV": 0.31, "segregation_energy_eV": -3.98}, "change_in_work_of_separation_eV_per_guest": {"r²SCAN": -2.6, "PBEsol": -2.85, "RPBE": -2.61}, "at_this_coverage": {"r²SCAN": {"J_m2": -0.58, "percent_of_the_clean_work": -14.1}}, "agreement": "The methods agree on the sign. In r²SCAN, PBEsol and RPBE it lowers the work of separation of the boundary. They span 0.25 eV, or 9% of the largest."}, "with_the_guest_left_where_that_cut_finds_it": {"form": "1.3 Å beyond the outermost plane of a face, with one Rh site left empty 2.5 Å away", "r²SCAN": {"site_without_the_guest": {"neighbours": "8 Rh at a mean 2.66 Å"}, "guest_off_that_site_A": 2.47, "guest_to_neighbours_A": {"Rh": [2.17, 2.23, 2.38]}, "largest_move_of_the_host_A": 0.05, "guest_Bader_charge_e": -0.66, "change_in_work_function_eV": 0.13, "segregation_energy_eV": -3.47}, "change_in_work_of_separation_eV_per_guest": {"r²SCAN": -2.09, "PBEsol": -2.18, "RPBE": -2.11}, "at_this_coverage": {"r²SCAN": {"J_m2": -0.46, "percent_of_the_clean_work": -11.3}}, "agreement": "The methods agree on the sign. In r²SCAN, PBEsol and RPBE it lowers the work of this parting, which isn't the easiest. They span 0.09 eV, or 4% of the largest."}}, "structure": {"about": "The lowest form at the boundary, relaxed in r²SCAN, in Å, from the guest outwards. The boundary is normal to z.", "cell": [[6.009, 6.009, 0.0], [-6.009, 6.009, 0.0], [-1.795, 2.99, 29.013]], "atoms": "F 0.00 0.00 0.00; Rh -0.61 1.26 -1.53; Rh 0.72 -1.42 -1.50; Rh -1.20 -1.93 0.68; Rh 2.43 -0.76 0.63; Rh 0.60 -1.31 2.48; Rh -2.46 1.69 0.42; Rh -1.80 -0.10 2.44; Rh 1.14 2.88 0.61; Rh 1.79 1.06 2.43; Rh -0.61 2.24 2.42; Rh -2.95 -0.08 -1.65; Rh 1.17 -3.12 0.63; Rh 1.87 2.30 -1.66; Rh 3.06 -0.07 -1.65; Rh -1.78 -2.52 -1.65; Rh -1.14 -0.69 -3.45; Rh 1.23 0.50 -3.46; Rh -3.62 -0.76 0.63; Rh 3.61 1.69 0.40; Rh -1.81 3.54 -1.66; Rh -1.19 4.09 0.65; Rh 0.00 0.48 4.34; Rh 1.87 -3.75 -1.68; Rh -0.61 -3.74 2.46; Rh 0.04 2.92 -3.46; Rh -2.34 1.70 -3.49; Rh 3.01 -2.55 2.45; Rh -3.02 -2.56 2.44; Rh 2.43 -1.89 -3.50; Rh 0.04 -3.10 -3.49; Rh 4.20 -0.11 2.46; Rh -1.21 -1.93 4.35; Rh -4.19 1.07 2.45; Rh 0.63 4.72 -1.42; Rh 2.41 -0.72 4.35; Rh -0.58 -4.88 -1.66; Rh -2.39 1.67 4.36; Rh 0.60 4.67 2.49; Rh -3.57 -1.89 -3.48; Rh 3.64 1.71 -3.52; Rh 1.21 2.86 4.35; Rh 1.21 -3.14 4.36; Rh -0.56 1.10 -5.38; Rh 0.63 -1.29 -5.39; Rh 0.02 -5.56 0.64; Rh -3.60 -0.73 4.36; Rh 3.61 1.67 4.36; Rh -4.77 0.49 -3.49; Rh 4.86 -0.70 -3.49; Rh -1.21 4.07 4.36; Rh 1.82 2.31 -5.38; Rh -2.97 -0.10 -5.39; Rh 3.04 -0.10 -5.39; Rh -1.76 -2.49 -5.39; Rh 0.60 -1.33 6.26; Rh -1.79 -0.12 6.26; Rh 1.81 1.07 6.26; Rh -0.60 2.28 6.26; Rh 1.84 -3.70 -5.39; Rh 0.64 4.71 -5.39; Rh 4.24 -2.50 -5.39; Rh -0.61 -3.73 6.25; Rh -0.56 -4.91 -5.39; Rh -3.00 -2.53 6.26; Rh 1.24 0.51 -7.29; Rh -1.17 -0.70 -7.29; Rh -6.01 0.48 4.36; Rh 4.22 -0.14 6.26; Rh -4.20 1.08 6.25; Rh -3.00 3.48 6.26; Rh 0.62 4.68 6.25; Rh 0.03 2.90 -7.29; Rh -2.36 1.70 -7.29; Rh 2.43 -1.91 -7.29; Rh 0.03 -3.10 -7.29; Rh 0.01 0.48 8.16; Rh 3.64 1.71 -7.29; Rh -3.58 -1.91 -7.29; Rh -1.19 -1.93 8.16; Rh 2.41 -0.73 8.16; Rh -2.40 1.68 8.16; Rh 1.21 2.88 8.16; Rh 4.83 -0.70 -7.29; Rh 1.21 -3.13 8.16; Rh -3.59 -0.73 8.16; Rh 3.61 1.68 8.16; Rh -1.18 4.08 8.16; Rh 1.24 -5.50 -7.29; Rh -0.57 1.09 -9.19; Rh 0.63 -1.30 -9.19; Rh 1.84 2.30 -9.19; Rh -2.98 -0.10 -9.19; Rh 3.03 -0.10 -9.19; Rh -1.78 -2.50 -9.19; Rh 1.84 -3.71 -9.19; Rh -6.00 0.48 8.16; Rh 0.61 -1.32 10.06; Rh -1.79 -0.12 10.06; Rh 1.82 1.07 10.06; Rh -0.59 2.28 10.06; Rh 0.63 4.71 -9.19; Rh 4.23 -2.50 -9.19; Rh -0.58 -4.92 -9.19; Rh -0.60 -3.73 10.06; Rh -2.98 -2.52 10.06; Rh 4.22 -0.12 10.06; Rh -4.19 1.07 10.06; Rh -2.98 3.49 10.06; Rh 0.61 4.70 10.06; Rh 1.24 0.49 -11.11; Rh -1.19 -0.70 -11.11; Rh 0.02 2.90 -11.07; Rh -2.39 1.69 -11.11; Rh 0.02 -3.11 -11.07; Rh 2.43 -1.89 -11.11; Rh 3.62 1.69 -11.11; Rh -3.58 -1.89 -11.11; Rh 0.00 0.48 11.97; Rh 4.82 -0.70 -11.10; Rh -1.19 -1.91 11.98; Rh 2.43 -0.71 11.97; Rh -2.38 1.67 11.98; Rh 1.22 2.89 11.94; Rh 1.23 -5.52 -11.11; Rh -3.58 -0.72 11.97; Rh 3.63 1.67 11.97; Rh -1.19 4.10 11.97; Rh -0.56 1.11 -12.93; Rh 0.60 -1.33 -12.93; Rh -4.79 2.89 11.93; Rh 1.81 2.32 -12.92; Rh -1.77 -2.53 -12.93; Rh -2.99 -0.11 -13.17; Rh 3.02 -0.11 -13.17; Rh 1.81 -3.69 -12.92; Rh 0.00 6.49 11.98; Rh -0.56 -4.90 -12.93; Rh 4.24 -2.53 -12.93; Rh 0.65 -1.33 13.79; Rh 1.80 1.10 13.80; Rh -0.56 2.31 13.79; Rh -1.78 -0.12 14.04; Rh -0.56 -3.70 13.79; Rh -4.21 1.10 13.80; Rh -3.00 3.47 13.79; Rh 3.01 3.47 13.79; Rh 0.65 4.68 13.79; Rh 6.61 -1.33 -12.93; Rh -1.78 5.89 14.04"}, "run_times": ["relaxations with the learned potential PET-MAD, which propose the guest's sites, 3 runs (108 to 150 atoms): 100 to 614 s each on 16 vCPUs (AMD EPYC, Intel Xeon).", "r²SCAN relaxation, 3 runs (108 to 109 atoms): 225 to 236 s each on 8 vCPUs (AMD EPYC, Intel Xeon).", "r²SCAN single point, with a search for lower electronic states, in the DFT code, 2 runs (108 to 109 atoms): 41 to 44 s each on one H100.", "r²SCAN single point, with a search for lower electronic states, in the DFT code, 12 runs (108 to 151 atoms): 43 to 161 s each on one H200.", "PBEsol stresses of the perfect crystal, for its lattice, in the DFT code (1 atoms): 6 s on 16 vCPUs (AMD EPYC).", "PBEsol single point, with a search for lower electronic states, in the DFT code, 7 runs (108 to 151 atoms): 21 to 51 s each on one H200.", "RPBE stresses of the perfect crystal, for its lattice, in the DFT code (1 atoms): 5 s on 16 vCPUs (AMD EPYC).", "RPBE single point, with a search for lower electronic states, in the DFT code (108 atoms): 32 s on one H100.", "RPBE single point, with a search for lower electronic states, in the DFT code, 6 runs (108 to 151 atoms): 23 to 52 s each on one H200.", "r²SCAN relaxation, 13 runs (150 to 151 atoms): 293 to 782 s each on 16 vCPUs (AMD EPYC, Intel Xeon).", "r²SCAN single point, with a search for lower electronic states, in the DFT code, in which at least one calculation stopped for want of memory (150 atoms): 1,780 s on 16 vCPUs (AMD EPYC).", "r²SCAN single point, with a search for lower electronic states, in the DFT code (150 atoms): 821 s on 32 vCPUs (AMD EPYC).", "r²SCAN relaxation, 9 runs (150 to 151 atoms): 12 to 30 s each on one H200."]}